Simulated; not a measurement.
{"material": "Pmc2₁ InGaN₂(100) [wurtzite (11-20)] on I-42d MgGeP₂(100)", "family": "junctions of semiconductors and insulators", "design": {"substrate": "MgGeP2", "film": "InGaN2", "fit": 1}, "method": "One abrupt interface between two stoichiometric slabs in vacuum, at 0 K, with the film strained to the substrate. Indices are on the axes of each space group's standard setting. Each crystal was relaxed beforehand in r²SCAN+rVV10 in VASP. The learned potential PET-MAD ranked its faces and endings, and with D3 chose the arrangement, and but for magnetic metals and some other magnets set the film's thinning and inner displacements and each slab's far face, which DFT holds as they are. r²SCAN+rVV10 in our DFT code (PAW, 480 eV, dipole correction) relaxed up to 6 Å on each side of the interface, and the same atoms of each slab alone, for up to three pairs of endings. The values are those of the pair with the highest work of separation less the cost of its two cuts, which is the potential's less what the bare slabs gain in DFT. Band edges are those of the unstrained bulk crystals in HSE06, plus any spin–orbit shift from r²SCAN in VASP, lined up by the atoms' potentials in each slab's middle, and followed to the interface along any field there.", "check_against_measurements": {"summary": "The valence offsets were compared with published measurements on 103 pairs, whatever face was measured, and the conduction offsets on 40, many of them derived from measured gaps. They were 0.91 and 0.93 eV off (root mean square). Half of the valence offsets were within 0.38 eV, but 19 missed by over 1 eV, and the worst by 3.9 eV. Sorted afterwards, those with a face that is said to be made neutral by a partly filled plane, or with a warning of a field, did no better than predicting no change, and those with a gap of over 6 eV were about 1.2 eV off. The work and the dipole are unchecked. About a fifth of the library was added after this comparison: most of its magnets, ordered alloys and semimetals, every crystal of over 24 atoms, and those with Pr, Nd or a noble gas.", "properties": {"valence offset": {"bar": "missed, with a mean error in a change of 0.92 eV, against a bar of 0.35 and 1.76 for predicting no change", "least_change_taken_as_resolved": "0.95 eV"}, "conduction offset": {"bar": "missed, with a mean error in a change of 0.70 eV, against a bar of 0.35 and 1.42 for predicting no change", "least_change_taken_as_resolved": "0.95 eV"}}}, "warnings": ["Under this face, InGaN₂'s ordered cell has planes with unlike shares of In and Ga, where a random alloy's are alike. So its bare levels and the values belong to this ordering and ending, and needn't be the alloy's.", "InGaN₂ is a small ordered cell, which stands for a crystal whose mixed atoms are usually disordered. Its gap and band edges may differ from a random one's by a few tenths of an eV.", "Nothing tests how far the two crystals would react in time, or whether this interface could be grown. Other faces, endings or oxygen contents can give very different values."], "caution": "Some of these results are doubtful; see the notes after them.", "substrate": {"formula": "MgGeP2", "space_group": "I-42d", "lattice_lengths_A": [5.746, 5.746, 10.588], "face": "(100)", "cells_in_the_ending": 1, "outer_planes_before_relaxing": "P₂, Mg₂Ge₂ at 1.4 Å, P₃ at 2.8 Å (the cut goes through a plane of P₄, and leaves it partly filled, with P₂)", "on_the_relaxed_bare_face": "each element's outermost atom lies at a depth of 0.0 Å for P, 1.4 Å for Ge and 1.6 Å for Mg", "hse06_gap_eV": 2.09, "r2scan_rvv10_gap_without_spin_orbit_coupling_eV": 1.67, "spin_orbit_coupling_included": true, "bare_ionisation_energy_eV": 5.74, "bare_electron_affinity_eV": 3.66}, "film": {"formula": "InGaN2", "space_group": "Pmc2_1", "lattice_lengths_A": [3.341, 5.848, 5.45], "face": "(100)", "cells_in_the_ending": 1, "outer_planes_before_relaxing": "In₂N₂, Ga₂N₂ at 1.7 Å", "on_the_relaxed_bare_face": "each element's outermost atom lies at a depth of 0.0 Å for N, 0.1 Å for In and 1.7 Å for Ga", "note": "The lattice lengths are the unstrained crystal's, and the bare levels the strained film's.", "hse06_gap_eV": 1.59, "r2scan_rvv10_gap_without_spin_orbit_coupling_eV": 0.82, "spin_orbit_coupling_included": true, "bare_ionisation_energy_eV": 5.36, "bare_electron_affinity_eV": 3.77}, "fit": "2 cells of InGaN₂(100) on 1 of MgGeP₂(100), with [010] along [010], in 60.8 Å² and 168 atoms; the film is strained by −1.8% and −2.9% in the plane and +2.0% along its normal", "values": {"valence_offset_eV": -0.75, "conduction_offset_eV": -1.24, "work_of_separation_J_per_m2": 1.85, "shortest_distance_across_A": 1.72, "interface_dipole_eV": -1.14, "alignment": "staggered (type II), with the lower conduction edge in InGaN₂ and the higher valence edge in MgGeP₂"}, "standard_errors": {}, "definitions": {"valence_offset_eV": "The film's valence edge less the substrate's.", "conduction_offset_eV": "The film's conduction edge less the substrate's.", "work_of_separation_J_per_m2": "The energy to part the interface into two relaxed slabs, with the film still strained.", "shortest_distance_across_A": "The shortest distance between an atom of the substrate and one of the film.", "interface_dipole_eV": "How far joining raises the film's levels against the substrate's, from where a common vacuum level puts them."}, "search": ["the learned potential PET-MAD, with D3's dispersion, relaxed 64 placings of 4 pairs of endings, and has a work of separation of 1.86 J/m² for this one", "MgGeP₂ ends, before relaxing and in one cell of its face, in P₂, Mg₂Ge₂ at 1.4 Å, P₃ at 2.8 Å (the cut goes through a plane of P₄, and leaves it partly filled, with P₂)", "InGaN₂ ends, before relaxing and in one cell of its face, in In₂N₂, Ga₂N₂ at 1.7 Å", "InGaN₂'s indices are on its ordered cell's axes, and its (100) is the (11-20) face of its parent wurtzite"], "other_endings": ["in the same DFT with InGaN₂ ending in Ga₂N₂, In₂N₂ at 1.7 Å, which ranks 0.37 J/m² behind: valence offset −1.19 eV, conduction offset −1.68 eV, dipole −0.21 eV and work of separation 1.49 J/m², with a bare ionisation energy of 6.72 eV for InGaN₂ and N–P nearest across (its joined cell's furthest atom, of Ge, moved 1.04 Å; less sure, for charge in r²SCAN's own bands and the start of a reaction or of mixing)", "in the same DFT with MgGeP₂ ending in P₂, Mg₂Ge₂ at 1.6 Å, P₃ at 3.0 Å (the cut goes through a plane of P₃, and leaves it partly filled, with P₂), which ranks 0.39 J/m² behind: valence offset −0.02 eV, conduction offset −0.51 eV, dipole −0.67 eV and work of separation 1.59 J/m², with a bare ionisation energy of 6.01 eV for MgGeP₂ and N–P nearest across (its joined cell's furthest atom, of P, moved 0.59 Å; less sure, for states deep in a bare slab's gap)"], "bonding": "shortest distance across 1.72 Å (N–P, the film's atom first); contacts within 1.17 times their covalent radii and 0.7 Å of both atoms' shortest: N–P 3.3 per nm² at 1.72–1.76 Å, N–Mg 3.3 per nm² at 2.08 Å, In–Ge 1.6 per nm² at 2.84 Å", "structure": {"cell_A": [[5.746, 0.0, 0.0], [0.0, 10.588, 0.0], [0.0, 0.0, 57.6]], "symbols": "P P Mg Mg Ge Ge P P P P Mg Mg Ge Ge P P P P Mg Mg Ge Ge P P P P Mg Mg Ge Ge P P P P Mg Mg Ge Ge P P P P Mg Mg Ge Ge P P P P Mg Mg Ge Ge P P Ga Ga N N In In N N Ga Ga N N In In N N Ga Ga N N In In N N Ga Ga N N In In N N Ga Ga N N In In N N Ga Ga N N In In N N Ga Ga N N In In N N Ga Ga N N In In N N Ga Ga N N In In N N Ga Ga N N In In N N Ga Ga N N In In N N Ga Ga N N In In N N Ga Ga N N In In N N Ga Ga N N In In N N", "substrate_atoms": 56, "positions_from_the_learned_potential_A": [[3.9, 5.69, 7.25], [2.24, 4.25, 7.43], [5.26, 0.74, 9.1], [3.18, 7.46, 8.87], [0.03, 5.06, 8.74], [3.33, 2.54, 8.68], [4.5, 3.84, 10.24], [1.73, 1.38, 10.04], [1.16, 6.67, 10.04], [4.31, 9.28, 10.26], [2.85, 5.29, 11.55], [0.17, 2.52, 11.71], [2.84, 10.59, 11.56], [0.0, 7.96, 11.58], [1.44, 9.26, 12.85], [4.48, 6.62, 13.02], [4.14, 1.32, 13.02], [1.44, 3.97, 13.19], [5.75, 0.0, 14.46], [2.87, 7.94, 14.46], [5.75, 5.29, 14.46], [2.87, 2.65, 14.46], [4.31, 3.97, 15.72], [1.61, 1.32, 15.89], [1.26, 6.62, 15.89], [4.31, 9.26, 16.07], [2.87, 5.29, 17.33], [5.75, 2.65, 17.33], [2.87, 0.0, 17.33], [5.75, 7.94, 17.33], [1.44, 9.26, 18.59], [4.48, 6.62, 18.77], [4.14, 1.32, 18.77], [1.44, 3.97, 18.94], [5.75, 0.0, 20.2], [2.87, 7.94, 20.2], [5.75, 5.29, 20.2], [2.87, 2.65, 20.2], [4.31, 3.97, 21.47], [1.61, 1.32, 21.64], [1.26, 6.62, 21.64], [4.33, 9.3, 21.85], [2.96, 5.42, 22.94], [5.5, 2.37, 23.01], [2.86, 10.55, 23.14], [0.01, 7.97, 23.1], [1.45, 9.27, 24.48], [4.35, 6.75, 24.5], [4.02, 1.16, 24.87], [1.32, 3.97, 24.06], [0.72, 0.53, 26.07], [3.07, 8.15, 26.21], [5.7, 5.14, 25.46], [2.3, 2.7, 25.68], [3.9, 3.94, 26.85], [1.2, 6.33, 27.04], [3.02, 3.51, 50.01], [1.6, 0.87, 50.01], [3.2, 5.3, 50.35], [1.42, 2.66, 50.35], [4.21, 0.75, 48.64], [0.4, 3.4, 48.64], [4.09, 2.89, 48.53], [0.53, 5.54, 48.53], [3.22, 3.43, 46.84], [1.39, 0.79, 46.84], [3.17, 5.35, 46.89], [1.44, 2.71, 46.89], [4.17, 0.77, 45.17], [0.44, 3.42, 45.17], [4.1, 2.92, 45.17], [0.51, 5.57, 45.17], [3.24, 3.42, 43.47], [1.38, 0.79, 43.47], [3.15, 5.34, 43.47], [1.47, 2.7, 43.47], [4.17, 0.77, 41.76], [0.44, 3.42, 41.76], [4.1, 2.92, 41.76], [0.51, 5.57, 41.76], [3.24, 3.42, 40.06], [1.38, 0.79, 40.06], [3.15, 5.34, 40.06], [1.47, 2.7, 40.06], [4.17, 0.77, 38.35], [0.44, 3.42, 38.36], [4.1, 2.92, 38.36], [0.51, 5.57, 38.35], [3.24, 3.42, 36.65], [1.38, 0.79, 36.65], [3.15, 5.34, 36.65], [1.47, 2.7, 36.65], [4.17, 0.77, 34.95], [0.44, 3.42, 34.95], [4.1, 2.92, 34.95], [0.51, 5.57, 34.95], [3.24, 3.42, 33.24], [1.38, 0.79, 33.24], [3.15, 5.34, 33.24], [1.47, 2.7, 33.24], [4.15, 0.73, 31.51], [0.46, 3.37, 31.52], [4.14, 2.88, 31.56], [0.49, 5.52, 31.61], [3.3, 3.43, 29.93], [1.33, 0.73, 29.78], [3.13, 5.33, 29.92], [1.55, 2.65, 29.81], [4.13, 0.73, 27.99], [0.76, 3.38, 28.01], [4.3, 2.93, 28.18], [0.47, 5.56, 28.41], [3.02, 8.81, 50.01], [1.6, 6.16, 50.01], [3.2, 0.01, 50.35], [1.42, 7.95, 50.35], [4.21, 6.04, 48.64], [0.4, 8.69, 48.64], [4.09, 8.19, 48.53], [0.53, 0.25, 48.53], [3.22, 8.73, 46.84], [1.39, 6.08, 46.84], [3.17, 0.06, 46.89], [1.44, 8.0, 46.89], [4.17, 6.06, 45.17], [0.44, 8.72, 45.17], [4.1, 8.21, 45.17], [0.51, 0.27, 45.17], [3.24, 8.72, 43.47], [1.38, 6.08, 43.47], [3.15, 0.05, 43.47], [1.47, 7.99, 43.47], [4.17, 6.06, 41.76], [0.44, 8.72, 41.76], [4.1, 8.21, 41.76], [0.51, 0.27, 41.76], [3.24, 8.72, 40.06], [1.38, 6.08, 40.06], [3.15, 0.05, 40.06], [1.47, 7.99, 40.06], [4.17, 6.06, 38.35], [0.44, 8.72, 38.36], [4.1, 8.21, 38.36], [0.51, 0.27, 38.35], [3.24, 8.72, 36.65], [1.38, 6.08, 36.65], [3.15, 0.05, 36.65], [1.47, 7.99, 36.65], [4.17, 6.06, 34.95], [0.44, 8.72, 34.95], [4.1, 8.21, 34.95], [0.51, 0.27, 34.95], [3.24, 8.72, 33.24], [1.38, 6.08, 33.24], [3.15, 0.05, 33.24], [1.47, 7.99, 33.24], [4.19, 6.1, 31.59], [0.43, 8.74, 31.55], [4.09, 8.24, 31.51], [0.51, 0.29, 31.51], [3.21, 8.73, 29.81], [1.37, 6.1, 30.03], [3.13, 0.07, 29.72], [1.43, 8.01, 29.83], [4.0, 6.1, 28.17], [0.37, 8.6, 28.04], [3.99, 8.24, 28.07], [0.47, 0.18, 28.06]], "relaxed_positions_A": [[3.9, 5.69, 7.25], [2.24, 4.25, 7.43], [5.26, 0.74, 9.1], [3.18, 7.46, 8.87], [0.03, 5.06, 8.74], [3.33, 2.54, 8.68], [4.5, 3.84, 10.24], [1.73, 1.38, 10.04], [1.16, 6.67, 10.04], [4.31, 9.28, 10.26], [2.85, 5.29, 11.55], [0.17, 2.52, 11.71], [2.84, 10.59, 11.56], [0.0, 7.96, 11.58], [1.44, 9.26, 12.85], [4.48, 6.62, 13.02], [4.14, 1.32, 13.02], [1.44, 3.97, 13.19], [5.75, 0.0, 14.46], [2.87, 7.94, 14.46], [5.75, 5.29, 14.46], [2.87, 2.65, 14.46], [4.31, 3.97, 15.72], [1.61, 1.32, 15.89], [1.26, 6.62, 15.89], [4.31, 9.26, 16.07], [2.87, 5.29, 17.33], [5.75, 2.65, 17.33], [2.87, 0.0, 17.33], [5.75, 7.94, 17.33], [1.44, 9.26, 18.59], [4.48, 6.62, 18.77], [4.14, 1.32, 18.77], [1.44, 3.97, 18.94], [5.75, 0.0, 20.2], [2.87, 7.94, 20.2], [5.75, 5.29, 20.2], [2.87, 2.65, 20.2], [4.31, 3.97, 21.47], [1.61, 1.32, 21.64], [1.26, 6.62, 21.64], [4.36, 9.23, 21.82], [3.04, 5.51, 22.96], [5.66, 2.56, 23.01], [2.94, 10.54, 23.09], [0.04, 7.96, 23.16], [1.5, 9.3, 24.48], [4.47, 6.7, 24.6], [4.22, 1.21, 24.62], [1.53, 4.03, 24.15], [0.57, 0.53, 26.09], [3.08, 8.19, 26.2], [5.8, 5.01, 25.59], [2.4, 2.37, 25.52], [3.05, 3.77, 27.2], [1.08, 6.48, 27.14], [2.77, 3.59, 50.1], [1.35, 0.95, 50.1], [2.95, 5.39, 50.44], [1.17, 2.74, 50.44], [3.97, 0.83, 48.73], [0.16, 3.48, 48.73], [3.84, 2.97, 48.62], [0.28, 5.62, 48.62], [2.98, 3.51, 46.92], [1.15, 0.87, 46.92], [2.92, 5.44, 46.98], [1.2, 2.79, 46.98], [3.93, 0.85, 45.25], [0.19, 3.5, 45.26], [3.86, 3.0, 45.26], [0.26, 5.65, 45.25], [3.0, 3.51, 43.55], [1.13, 0.87, 43.55], [2.9, 5.42, 43.55], [1.22, 2.78, 43.55], [3.93, 0.85, 41.85], [0.19, 3.5, 41.85], [3.86, 3.0, 41.85], [0.26, 5.65, 41.85], [3.0, 3.51, 40.14], [1.13, 0.87, 40.14], [2.9, 5.42, 40.14], [1.22, 2.78, 40.15], [3.93, 0.85, 38.44], [0.19, 3.5, 38.44], [3.86, 3.0, 38.44], [0.26, 5.65, 38.44], [3.0, 3.51, 36.74], [1.13, 0.87, 36.74], [2.9, 5.42, 36.74], [1.22, 2.78, 36.74], [3.93, 0.85, 35.03], [0.19, 3.5, 35.03], [3.86, 3.0, 35.03], [0.26, 5.65, 35.03], [3.0, 3.51, 33.33], [1.13, 0.87, 33.33], [2.9, 5.42, 33.33], [1.22, 2.78, 33.33], [3.92, 0.81, 31.6], [0.2, 3.45, 31.6], [3.87, 2.95, 31.68], [0.25, 5.6, 31.7], [2.99, 3.48, 30.04], [1.11, 0.84, 29.85], [2.9, 5.4, 29.97], [1.21, 2.76, 29.87], [3.97, 0.76, 28.16], [0.45, 3.56, 28.0], [3.97, 2.91, 28.38], [0.2, 5.73, 28.47], [2.77, 8.89, 50.1], [1.35, 6.24, 50.1], [2.95, 0.09, 50.44], [1.17, 8.03, 50.44], [3.97, 6.12, 48.73], [0.16, 8.77, 48.73], [3.84, 8.27, 48.62], [0.28, 0.33, 48.62], [2.98, 8.81, 46.92], [1.15, 6.16, 46.92], [2.92, 0.14, 46.98], [1.2, 8.08, 46.98], [3.93, 6.14, 45.25], [0.19, 8.8, 45.26], [3.86, 8.29, 45.26], [0.26, 0.36, 45.25], [3.0, 8.8, 43.55], [1.13, 6.16, 43.55], [2.9, 0.13, 43.55], [1.22, 8.08, 43.55], [3.93, 6.14, 41.85], [0.19, 8.8, 41.85], [3.86, 8.29, 41.85], [0.26, 0.36, 41.85], [3.0, 8.8, 40.14], [1.13, 6.16, 40.14], [2.9, 0.13, 40.14], [1.22, 8.08, 40.15], [3.93, 6.14, 38.44], [0.19, 8.8, 38.44], [3.86, 8.29, 38.44], [0.26, 0.36, 38.44], [3.0, 8.8, 36.74], [1.13, 6.16, 36.74], [2.9, 0.13, 36.74], [1.22, 8.08, 36.74], [3.93, 6.14, 35.03], [0.19, 8.8, 35.03], [3.86, 8.29, 35.03], [0.26, 0.36, 35.03], [3.0, 8.8, 33.33], [1.13, 6.16, 33.33], [2.9, 0.13, 33.33], [1.22, 8.08, 33.33], [3.94, 6.16, 31.64], [0.21, 8.82, 31.62], [3.87, 8.31, 31.61], [0.27, 0.37, 31.6], [3.0, 8.78, 29.88], [1.14, 6.18, 30.09], [2.89, 0.12, 29.85], [1.22, 8.09, 29.94], [3.73, 6.11, 28.12], [0.2, 8.67, 28.12], [3.81, 8.34, 28.14], [0.28, 0.24, 28.13]], "largest_force_eV_per_A": 0.029}, "notes_on_the_results": {"known_limit": "Our DFT code often warns that a k-mesh, which is shifted off Γ, lacks the crystal's symmetry. For 107 bulk crystals with that warning, the HSE06 gaps were within 0.1 eV of VASP's. Its effect on the slabs is untested. ", "warnings": ["MgGeP₂'s bare levels, and so the dipole, are those of its partly filled plane, and may be far from a real surface's. So may the line-up, where the crystals hardly bond.", "The joined cell has rearranged, moving an atom of P in MgGeP₂ by 1.3 Å, and another search could end elsewhere.", "The crystals have begun to react or mix, and the values include that. These atoms have lost at least half of their shortest bonds to their own crystal, and are bonded to the other: 1 P of MgGeP₂ (from Ge to N)."]}, "run_times": ["structure search with the learned potential PET-MAD and D3 (168 atoms): 445 s on 16 vCPUs (AMD EPYC).", "r²SCAN+rVV10 potentials and edges of a bulk crystal in our DFT code, 2 runs (8 atoms): 4 to 5 s each on 16 vCPUs (AMD EPYC).", "HSE06 band edges of a bulk crystal in our DFT code, 2 runs (8 atoms): 10 to 22 s each on 16 vCPUs (AMD EPYC).", "r²SCAN+rVV10 relaxation of a slab in our DFT code, 7 runs (56 to 168 atoms): 40 to 1,765 s each on 16 vCPUs (AMD EPYC, Intel Xeon).", "r²SCAN+rVV10 single point of a slab in our DFT code, 7 runs (56 to 168 atoms): 22 to 346 s each on 16 vCPUs (AMD EPYC, Intel Xeon)."]}